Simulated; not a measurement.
{"formula": "BaAuGa2Ge", "space_group": "I4mm", "property": "orbital make-up of the electronic states", "method": {"name": "r²SCAN, with Löwdin's projections of the states", "program": "our DFT code", "known_error": "In our tests on 61 crystals, our DFT code and VASP agreed within 0.05 eV on a centre and 1 point on a share nine times in ten, but another choice of orbitals often changes a share by 10 to 60% of itself, and typically moves a centre by 0.1 eV, or by 0.3 for an early metal's d and 0.7 for a metal's p."}, "notes": ["Our DFT code projects the states on free atoms' orbitals, made orthogonal by Löwdin's method, and our own script averages over energy, so counts and shares are approximate.", "A shell's centre is the mean energy of the middle 80% of its filled states, over all its element's atoms, and its marks are the means around their 10% and 90% points. Its count includes its share of the bonds, so a formally empty shell has one too.", "Energies are from the Fermi level, and states are counted down to −12 eV, or −17 for Ba 5p, Ga 4s, Ga 4p, Ge 4s and Ge 4p. A shell may have gaps between its marks, so its centre is a mean and needn't be a level. Weight in a distant band can pull a mark far out, and the centre too.", "Densities of states are of both spins, and are converged to about 5%, except beside narrow peaks and in dips. Those at the Fermi level are averaged over about 0.1 eV, so beside a steep edge they take in its tail.", "The rest of the states lies in shells that aren't named, such as most elements' outer s, or in no orbital, as between the atoms. Most metals' empty p shells aren't projected on, so their neighbours' counts and shares take in part of that weight.", "The empty d shell of Ba is projected on for the shares, and not for the counts.", "The d shell of Ba is wide enough to take in part of the neighbours' states, so its weight at the Fermi level can be too high.", "These states are calculated without spin–orbit coupling, which would split Au 5d and Ba 5p."], "structure": {"cell": {"a": 4.564, "c": 10.889}, "sites": [["Ba", "2a", 0, 0, 0], ["Au", "2a", 0, 0, 0.3668], ["Ga", "4b", 0, 0.5, 0.2486], ["Ge", "2a", 0, 0, 0.6113]], "relaxed_in": "r²SCAN", "starting_structure": "a guess, made by putting other elements into another crystal's structure, and relaxing or resizing it with learned potentials"}, "values": {"filled_shells": {"Ba 5p": {"electrons_per_atom": 5.9, "centre_eV": -13.56, "lower_mark_eV": -13.7, "upper_mark_eV": -12.4}, "Au 5d": {"electrons_per_atom": 9.6, "centre_eV": -5.09, "lower_mark_eV": -6.2, "upper_mark_eV": -3.8}, "Ga 4s": {"electrons_per_atom": 1.4, "centre_eV": -5.85, "lower_mark_eV": -9.6, "upper_mark_eV": -1.2}, "Ga 4p": {"electrons_per_atom": 2.2, "centre_eV": -3.46, "lower_mark_eV": -9.4, "upper_mark_eV": -0.5}, "Ge 4s": {"electrons_per_atom": 1.5, "centre_eV": -8.33, "lower_mark_eV": -10.4, "upper_mark_eV": -3.5}, "Ge 4p": {"electrons_per_atom": 3.1, "centre_eV": -2.86, "lower_mark_eV": -7.3, "upper_mark_eV": -0.6}}, "states_at_the_fermi_level_per_eV_per_atom": 0.33, "mean_states_per_eV_per_atom_in_ranges_from_the_fermi_level": {"−1.5 to 0 eV": 0.42, "−0.3 to 0 eV": 0.38, "0 to 0.3 eV": 0.34, "0 to 1.5 eV": 0.28}, "shares_at_the_fermi_level_percent": {"Ga 4p": 39, "Ba 5d": 22, "Ge 4p": 17, "Ga 4s": 9, "Au 5d": 5, "Ge 4s": 1, "the rest": 7}, "states_at_the_fermi_level_per_eV_per_atom_of_its_element": {"Ba 5d": 0.36, "Au 5d": 0.085, "Ga 4s": 0.076, "Ga 4p": 0.32, "Ge 4s": 0.017, "Ge 4p": 0.29}}, "ground_state": {"method": "r²SCAN", "program": "our DFT code", "energy_above_hull_meV_per_atom": 0, "magnetic_order": "none"}, "notes_on_the_results": {"notes": ["Within 1.5 eV of the Fermi level the density of states, per eV and atom and averaged over about 0.1 eV, is highest (0.46) at −1.25 eV. Within 1.5 eV of the Fermi level it is lowest (0.20) at +1.40 eV."]}, "run_times": {"this_property": ["Our DFT code, r²SCAN single point with density of states, 2 runs (5 atoms, 9×9×9 k-mesh, 16×16×16 k-mesh for the density of states): 69 s each on 4 vCPUs (AMD EPYC).", "Of these, the runs added for the analysis of the shells (methods run: r²SCAN) used 4.6 vCPU-minutes.", "Of these, the runs added for the analysis of the Fermi level (methods run: r²SCAN) used 4.6 vCPU-minutes.", "A calculation may also rest on runs that weren't added for it."]}}